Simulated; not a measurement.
{"series": "Competing phases: perovskite CaTiO₃ with 1 Sr for Ca and 1 M for Ti in 8 formula units, with its cations in a quasi-random order, stress-free", "what_changes": "M", "about": "These values are gathered from the members' own records, and the series may have further members that aren't given here. A pair of members is compared in the methods that have both. The methods disagree on it if two put it in opposite orders, each by more than any stated margin, and it's otherwise too close to tell if one is within that margin. Signs are counted likewise. A percentage is null where the mean size is within the margin. Agreement between methods doesn't show that they're right.", "quantities": [{"quantity": "its energy over the compounds into which it could split, in meV per formula unit", "methods_and_checks": ["DFT in VASP at 0 K, in small ordered cells, from structures that the learned potential PET-MAD proposed. Each functional has its own relaxations, but for HSE06, which is on the r²SCAN+rVV10 structures. For such cells it has no check against measurements. A doped cell is one arrangement in one shape of cell, either of which can decide the sign of a change."], "members": [{"member": "Hf", "r²SCAN+rVV10": 58.6, "PBEsol": 55.2, "LDA": 60.5, "HSE06": 54.3}, {"member": "Zr", "r²SCAN+rVV10": 64.7, "PBEsol": 58.4, "LDA": 65.0, "HSE06": 59.0}], "agreement": {"margin": 1.5, "all methods": {"on_each_member's_sign": {"agree": 2, "disagree": 0}, "on_each_pair's_order": {"agree": 1, "disagree": 0}}, "PBEsol against r²SCAN+rVV10": {"on_each_member's_sign": {"agree": 2, "disagree": 0}, "on_each_pair's_order": {"agree": 1, "disagree": 0}, "mean_difference": -4.85, "mean_absolute_difference_as_percent_of_the_mean_size": 7.9, "mean_absolute_difference_in_changes_between_members_as_percent_of_their_mean_size": 47.5}, "LDA against r²SCAN+rVV10": {"on_each_member's_sign": {"agree": 2, "disagree": 0}, "on_each_pair's_order": {"agree": 1, "disagree": 0}, "mean_difference": 1.1, "mean_absolute_difference_as_percent_of_the_mean_size": 1.8, "mean_absolute_difference_in_changes_between_members_as_percent_of_their_mean_size": 26.2}, "HSE06 against r²SCAN+rVV10": {"on_each_member's_sign": {"agree": 2, "disagree": 0}, "on_each_pair's_order": {"agree": 1, "disagree": 0}, "mean_difference": -5.0, "mean_absolute_difference_as_percent_of_the_mean_size": 8.1, "mean_absolute_difference_in_changes_between_members_as_percent_of_their_mean_size": 23.0}}}]}